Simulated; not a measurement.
{"series": "Reactions of SiH2(CH3)2 in the gas: abstraction at Si–H", "what_changes": "the other molecule", "about": "These values are gathered from the members' own records, and the series may have further members that aren't given here. A pair of members is compared in the methods that have both. The methods disagree on it if two put it in opposite orders, each by more than any stated margin, and it's otherwise too close to tell if one is within that margin. Signs are counted likewise. A percentage is null where the mean size is within the margin. Agreement between methods doesn't show that they're right.", "quantities": [{"quantity": "the reaction's enthalpy at 298 K, in kJ/mol", "methods_and_checks": ["Single points in def2-TZVPD in PySCF, on ωB97X-D3(BJ) structures (or in a few cases ωB97X-V's) that the learned potential OrbMol-v2 proposed, with harmonic thermal terms. Each is one reaction of free molecules in the gas, which was listed by rule, and the pair may react faster in another way. Against measurements on small molecules, ωB97M-V missed three of our five marks. Its reaction enthalpies are off by 7 kJ/mol on average (8%) in 27 cases with no transition metal, which passed, and by 20 (24%) in 14 with one, which missed. Its 16 rates of abstraction are off threefold on average, which passed. Its 12 other rates are off twentyfold, and their changes between like cases by 106%, which missed. The worst are its only two of transition metals: Ti(NMe2)4 with NH3 is ten million times too slow, for no known reason, and Fe(CO)4 with H2, which changes spin, 20,000 times too fast. Its 20 activation energies are off by 7 kJ/mol (42%), which missed. In that order CCSD(T), which lacks that Ti case, is off by 6%, 16%, elevenfold, eightfold and 21%. Four more cases have no calculated rate. Nearly all the rates are of silanes and germanes, and none is of Mo, W, Ru, Rh or Ir, nor of an exchange between centres, a silylation, an addition to an oxo or a transfer of O."], "members": [{"member": "SiH2(CH3)2 + Br → SiH(CH3)2 + HBr", "ωB97M-V": 37.3, "PW6B95-D3(BJ)": 24.5, "PBE0-D3(BJ)": 14.4, "r²SCAN-D4": 8.8}, {"member": "SiH2(CH3)2 + OH → SiH(CH3)2 + H2O", "note": "Its own record has doubts.", "ωB97M-V": -94.1, "PW6B95-D3(BJ)": -100.3, "PBE0-D3(BJ)": -106.1, "r²SCAN-D4": -104.5}], "agreement": {"margin": 4.0, "all methods": {"on_each_member's_sign": {"agree": 2, "disagree": 0}, "on_each_pair's_order": {"agree": 1, "disagree": 0}}, "PW6B95-D3(BJ) against ωB97M-V": {"on_each_member's_sign": {"agree": 2, "disagree": 0}, "on_each_pair's_order": {"agree": 1, "disagree": 0}, "mean_difference": -9.5, "mean_absolute_difference_as_percent_of_the_mean_size": 14.5, "mean_absolute_difference_in_changes_between_members_as_percent_of_their_mean_size": 5.0}, "PBE0-D3(BJ) against ωB97M-V": {"on_each_member's_sign": {"agree": 2, "disagree": 0}, "on_each_pair's_order": {"agree": 1, "disagree": 0}, "mean_difference": -17.4, "mean_absolute_difference_as_percent_of_the_mean_size": 26.6, "mean_absolute_difference_in_changes_between_members_as_percent_of_their_mean_size": 8.3}, "r²SCAN-D4 against ωB97M-V": {"on_each_member's_sign": {"agree": 2, "disagree": 0}, "on_each_pair's_order": {"agree": 1, "disagree": 0}, "mean_difference": -19.5, "mean_absolute_difference_as_percent_of_the_mean_size": 29.6, "mean_absolute_difference_in_changes_between_members_as_percent_of_their_mean_size": 13.8}}}]}